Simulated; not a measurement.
{"series": "Diffusion of C as an interstitial along grain boundaries of RuAl (CsCl type)", "what_changes": "the boundary", "about": "These values are gathered from the members' own records, and the series may have further members that aren't given here. A pair of members is compared in the methods that have both. The methods disagree on it if two put it in opposite orders, each by more than any stated margin, and it's otherwise too close to tell if one is within that margin. Signs are counted likewise. A percentage is null where the mean size is within the margin. Agreement between methods doesn't show that they're right.", "quantities": [{"quantity": "migration barrier in the easiest direction, in eV", "methods_and_checks": ["r²SCAN forms and saddles in the DFT code, from a learned potential's search, with the other methods as single points on those structures, scaled to their own lattices. They're at 0 K, with one defect in a small periodic cell. Each migration barrier counts from the lowest state in its own cell, so a boundary that binds the mover can have a higher one than the crystal and still carry more. A migration barrier leaves out the cost of forming the defect. Antisites weren't sought beside a guest, while one of the host's own defects stands for any small group that was found with that atom less or more. Too few measurements could be compared to pass or fail our migration barriers in conducting compounds. The mean error of r²SCAN was 1.56 eV for 3 loosely measured activation energies of guests in films of TiN (205% of their size, with all of ours too high). Such measurements disagree widely, and a film may have open gaps between its grains."], "members": [{"member": "Σ3 (112)[1-10] symmetric tilt boundary", "r²SCAN": 2.22, "PBEsol": 2.18, "RPBE": 2.02}, {"member": "Σ5 (210)[001] symmetric tilt boundary", "r²SCAN": 0.78, "PBEsol": 0.81, "RPBE": 0.74}, {"member": "Σ5 (310)[001] symmetric tilt boundary", "r²SCAN": 0.52, "PBEsol": 0.51, "RPBE": 0.46}, {"member": "Σ7 (321)[-111] symmetric tilt boundary", "r²SCAN": 1.64, "PBEsol": 1.66, "RPBE": 1.58}, {"member": "Σ3 (111)[1-10] symmetric tilt boundary", "r²SCAN": 1.0, "PBEsol": 1.06, "RPBE": 0.94}, {"member": "Σ9 (221)[1-10] symmetric tilt boundary", "r²SCAN": 1.34, "PBEsol": 1.42, "RPBE": 1.18}], "agreement": {"margin": 0.05, "all methods": {"on_each_member's_sign": {"agree": 6, "disagree": 0}, "on_each_pair's_order": {"agree": 15, "disagree": 0}}, "PBEsol against r²SCAN": {"on_each_member's_sign": {"agree": 6, "disagree": 0}, "on_each_pair's_order": {"agree": 15, "disagree": 0}, "mean_difference": 0.0233, "mean_absolute_difference_as_percent_of_the_mean_size": 3.2, "mean_absolute_difference_in_changes_between_members_as_percent_of_their_mean_size": 7.2}, "RPBE against r²SCAN": {"on_each_member's_sign": {"agree": 6, "disagree": 0}, "on_each_pair's_order": {"agree": 15, "disagree": 0}, "mean_difference": -0.0967, "mean_absolute_difference_as_percent_of_the_mean_size": 7.7, "mean_absolute_difference_in_changes_between_members_as_percent_of_their_mean_size": 9.6}}}, {"quantity": "segregation energy of the lowest state, in eV (negative where it's bound)", "methods_and_checks": ["r²SCAN forms and saddles in the DFT code, from a learned potential's search, with the other methods as single points on those structures, scaled to their own lattices. They're at 0 K, with one defect in a small periodic cell. Each migration barrier counts from the lowest state in its own cell, so a boundary that binds the mover can have a higher one than the crystal and still carry more. A migration barrier leaves out the cost of forming the defect. Antisites weren't sought beside a guest, while one of the host's own defects stands for any small group that was found with that atom less or more. Too few measurements could be compared to pass or fail our migration barriers in conducting compounds. The mean error of r²SCAN was 1.56 eV for 3 loosely measured activation energies of guests in films of TiN (205% of their size, with all of ours too high). Such measurements disagree widely, and a film may have open gaps between its grains."], "members": [{"member": "Σ3 (112)[1-10] symmetric tilt boundary", "r²SCAN": -1.39, "PBEsol": -1.39, "RPBE": -1.31}, {"member": "Σ5 (210)[001] symmetric tilt boundary", "r²SCAN": -0.61, "PBEsol": -0.67, "RPBE": -0.63}, {"member": "Σ5 (310)[001] symmetric tilt boundary", "r²SCAN": -0.81, "PBEsol": -0.86, "RPBE": -0.81}, {"member": "Σ7 (321)[-111] symmetric tilt boundary", "r²SCAN": -1.17, "PBEsol": -1.22, "RPBE": -1.15}, {"member": "Σ3 (111)[1-10] symmetric tilt boundary", "r²SCAN": 0.38, "PBEsol": 0.27, "RPBE": 0.33}, {"member": "Σ9 (221)[1-10] symmetric tilt boundary", "r²SCAN": -0.97, "PBEsol": -0.97, "RPBE": -0.87}], "agreement": {"margin": 0.05, "all methods": {"on_each_member's_sign": {"agree": 6, "disagree": 0}, "on_each_pair's_order": {"agree": 15, "disagree": 0}}, "PBEsol against r²SCAN": {"on_each_member's_sign": {"agree": 6, "disagree": 0}, "on_each_pair's_order": {"agree": 15, "disagree": 0}, "mean_difference": -0.045, "mean_absolute_difference_as_percent_of_the_mean_size": 5.1, "mean_absolute_difference_in_changes_between_members_as_percent_of_their_mean_size": 6.8}, "RPBE against r²SCAN": {"on_each_member's_sign": {"agree": 6, "disagree": 0}, "on_each_pair's_order": {"agree": 15, "disagree": 0}, "mean_difference": 0.0217, "mean_absolute_difference_as_percent_of_the_mean_size": 5.1, "mean_absolute_difference_in_changes_between_members_as_percent_of_their_mean_size": 10.0}}}, {"quantity": "migration barrier in the easiest direction less the perfect crystal's, in eV", "methods_and_checks": ["r²SCAN forms and saddles in the DFT code, from a learned potential's search, with the other methods as single points on those structures, scaled to their own lattices. They're at 0 K, with one defect in a small periodic cell. Each migration barrier counts from the lowest state in its own cell, so a boundary that binds the mover can have a higher one than the crystal and still carry more. A migration barrier leaves out the cost of forming the defect. Antisites weren't sought beside a guest, while one of the host's own defects stands for any small group that was found with that atom less or more. Too few measurements could be compared to pass or fail our migration barriers in conducting compounds. The mean error of r²SCAN was 1.56 eV for 3 loosely measured activation energies of guests in films of TiN (205% of their size, with all of ours too high). Such measurements disagree widely, and a film may have open gaps between its grains."], "members": [{"member": "Σ3 (112)[1-10] symmetric tilt boundary", "r²SCAN": 0.5, "PBEsol": 0.45, "RPBE": 0.47}, {"member": "Σ5 (210)[001] symmetric tilt boundary", "r²SCAN": -0.93, "PBEsol": -0.92, "RPBE": -0.81}, {"member": "Σ5 (310)[001] symmetric tilt boundary", "r²SCAN": -1.2, "PBEsol": -1.21, "RPBE": -1.09}, {"member": "Σ7 (321)[-111] symmetric tilt boundary", "r²SCAN": -0.08, "PBEsol": -0.07, "RPBE": 0.03}, {"member": "Σ3 (111)[1-10] symmetric tilt boundary", "r²SCAN": -0.72, "PBEsol": -0.67, "RPBE": -0.61}, {"member": "Σ9 (221)[1-10] symmetric tilt boundary", "r²SCAN": -0.38, "PBEsol": -0.3, "RPBE": -0.37}], "agreement": {"margin": 0.05, "all methods": {"on_each_member's_sign": {"agree": 5, "disagree": 0, "too_close_to_tell": 1}, "on_each_pair's_order": {"agree": 15, "disagree": 0}}, "PBEsol against r²SCAN": {"on_each_member's_sign": {"agree": 6, "disagree": 0}, "on_each_pair's_order": {"agree": 15, "disagree": 0}, "mean_difference": 0.015, "mean_absolute_difference_as_percent_of_the_mean_size": 5.5, "mean_absolute_difference_in_changes_between_members_as_percent_of_their_mean_size": 7.3}, "RPBE against r²SCAN": {"on_each_member's_sign": {"agree": 5, "disagree": 0, "too_close_to_tell": 1}, "on_each_pair's_order": {"agree": 15, "disagree": 0}, "mean_difference": 0.0717, "mean_absolute_difference_as_percent_of_the_mean_size": 12.9, "mean_absolute_difference_in_changes_between_members_as_percent_of_their_mean_size": 9.2}}}, {"quantity": "activation energy of that mover's dilute flux in the easiest direction less the perfect crystal's, in eV (with the segregation energy counted)", "methods_and_checks": ["r²SCAN forms and saddles in the DFT code, from a learned potential's search, with the other methods as single points on those structures, scaled to their own lattices. They're at 0 K, with one defect in a small periodic cell. Each migration barrier counts from the lowest state in its own cell, so a boundary that binds the mover can have a higher one than the crystal and still carry more. A migration barrier leaves out the cost of forming the defect. Antisites weren't sought beside a guest, while one of the host's own defects stands for any small group that was found with that atom less or more. Too few measurements could be compared to pass or fail our migration barriers in conducting compounds. The mean error of r²SCAN was 1.56 eV for 3 loosely measured activation energies of guests in films of TiN (205% of their size, with all of ours too high). Such measurements disagree widely, and a film may have open gaps between its grains."], "members": [{"member": "Σ3 (112)[1-10] symmetric tilt boundary", "r²SCAN": -0.88, "PBEsol": -0.94, "RPBE": -0.85}, {"member": "Σ5 (210)[001] symmetric tilt boundary", "r²SCAN": -1.54, "PBEsol": -1.59, "RPBE": -1.44}, {"member": "Σ5 (310)[001] symmetric tilt boundary", "r²SCAN": -2.02, "PBEsol": -2.08, "RPBE": -1.9}, {"member": "Σ7 (321)[-111] symmetric tilt boundary", "r²SCAN": -1.25, "PBEsol": -1.29, "RPBE": -1.12}, {"member": "Σ3 (111)[1-10] symmetric tilt boundary", "r²SCAN": -0.34, "PBEsol": -0.4, "RPBE": -0.28}, {"member": "Σ9 (221)[1-10] symmetric tilt boundary", "r²SCAN": -1.35, "PBEsol": -1.27, "RPBE": -1.24}], "agreement": {"margin": 0.05, "all methods": {"on_each_member's_sign": {"agree": 6, "disagree": 0}, "on_each_pair's_order": {"agree": 14, "disagree": 0, "too_close_to_tell": 1}}, "PBEsol against r²SCAN": {"on_each_member's_sign": {"agree": 6, "disagree": 0}, "on_each_pair's_order": {"agree": 14, "disagree": 0, "too_close_to_tell": 1}, "mean_difference": -0.0317, "mean_absolute_difference_as_percent_of_the_mean_size": 4.7, "mean_absolute_difference_in_changes_between_members_as_percent_of_their_mean_size": 7.3}, "RPBE against r²SCAN": {"on_each_member's_sign": {"agree": 6, "disagree": 0}, "on_each_pair's_order": {"agree": 15, "disagree": 0}, "mean_difference": 0.0917, "mean_absolute_difference_as_percent_of_the_mean_size": 7.5, "mean_absolute_difference_in_changes_between_members_as_percent_of_their_mean_size": 6.6}}}]}